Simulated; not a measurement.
{"formula": "Ca3Pd8Ga", "space_group": "R3m", "property": "Bader charges", "method": {"name": "r²SCAN, with Bader's analysis of the density", "program": "our DFT code", "known_error": "In our tests on over 100 crystals, our DFT code's and VASP's mean charges of an element differed by 0.01 e in the median, and by about 0.3 e at most, in perchlorates, where our DFT code's match a calculation with all the electrons."}, "notes": ["Sites are numbered by element in the order of the structure's list, and are given only where an element's atoms differ by 0.05 e or more.", "A Bader charge is not an oxidation state: in a salt it's usually smaller, and in an alloy it also counts how the atoms share the space.", "Our own script averages the atoms' charges, and gives any maximum of the density on a bond between two like atoms of a non-metal or metalloid to those atoms.", "Electrons between the atoms, as in an electride, count as an atom's unless the density has a maximum there."], "caution": "The crystal's structure or ground state is in some doubt; see the notes after the results.", "structure": {"cell": {"a": 5.394, "c": 26.248}, "sites": [["Ca", "3a", 0, 0, 0], ["Ca", "3a", 0, 0, 0.1305], ["Ca", "3a", 0, 0, 0.5189], ["Pd", "3a", 0, 0, 0.3166], ["Pd", "3a", 0, 0, 0.8175], ["Pd", "9b", 0.167, 0.833, 0.4], ["Pd", "9b", 0.1667, 0.8333, 0.9013], ["Ga", "3a", 0, 0, 0.65]], "relaxed_in": "r²SCAN", "starting_structure": "a guess, made by putting other elements into a known structure and scaling its cell"}, "values": {"mean_charges_e": {"Ca": 1.39, "Pd": -0.55, "Ga": 0.25}, "charges_of_unlike_sites_e": {"Pd1": -0.42, "Pd2": -0.63, "Pd3": -0.58, "Pd4": -0.54}, "mean_basin_volumes_Å3": {"Ca": 13.3, "Pd": 20.2, "Ga": 18.8}}, "ground_state": {"method": "r²SCAN", "program": "our DFT code", "energy_above_hull_meV_per_atom": 99, "magnetic_order": "none"}, "notes_on_the_results": {"notes": ["The remaining notes are on the crystal's structure and ground state.", "The crystal's relaxation moved far from the starting structure."]}, "run_times": {"this_property": ["Our DFT code, r²SCAN single point with Bader charges (12 atoms, 500 k-points): 95 s on 4 vCPUs (Intel Xeon)."]}}